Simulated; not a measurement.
{"film": "amorphous In–Ga oxide (In:Ga = 1:2)", "defect": "an oxygen vacancy", "series": "Oxygen vacancies in amorphous In–Ga oxide (In:Ga = 1:2), from site to site", "method": "Plane-wave PAW DFT in our DFT code, at the one k-point (¼, ¼, ¼) and at the film's own fixed lattice. r²SCAN found the structures, with the middle of a smooth cutoff at 330 eV in the searches and then at 540 eV. HSE06, DD-PBE0 and HISS are single points at those structures, at 510 eV. DD-PBE0 has 1/ε∞ = 0.284 of exact exchange, by the film's calculated ε∞, and HISS is a double range-separated hybrid. An even number of electrons was relaxed without spin, and then tested for a lower magnetic state in r²SCAN, but in the hybrids only at saddles with a narrow gap. \"HSE06, relaxed\" is no single point, but has each structure converged again in HSE06. At each charge DFT relaxed starting structures about the site, and for a full shell that stayed there a learned potential proposed more. The lowest form at the site was taken, which needn't be the lowest in the cell. Where hops were searched, it then settled, step by step, into any lower minimum that it reaches with its electrons kept, either over less than 0.2 eV or, if that minimum is no hop away, by a way no higher than its lowest hop. Values are for the settled form unless they say otherwise. A vacancy lies at that O site of the perfect film which is left over when all O are matched to those by the least movement, so it can move while trapped electrons stay on some of the same metals. An ionised one often settles at another site, and its main level then includes that move. Annealing, which wasn't done, would let an ionised one find lower sites and the glass close up further about it, and so raise its levels. A hop moves an O or H by over 1.5 Å to another site, or changes what an H is bonded to. It keeps any trapped electrons at every minimum and saddle on its way, and in r²SCAN has a barrier back of at least 0.15 eV. Its barrier is r²SCAN's highest saddle over the start, with no zero-point energy or correction for images. Where it has several, those within 0.1 eV of that one were tested too, and some lower ones, as where its prefactor is large. Its rate adds the waiting time over any of them that lengthens the wait by a quarter or more in some method. An untested one may still be the slowest. A rate is along that one way, and counts no time in any minimum but the start. A hop's end may fall further. A single hop may be undone, so these aren't the activation energies of diffusion. Climbing-image nudged elastic bands (NEBs) ran towards the likeliest neighbouring minima. A saddle was sought at each hump, and any that converged was relaxed down both sides, until saddles, or NEBs with no hump, joined the two ends, or a few rounds had run. The lowest hops found are given, with each sort of end in turn. Rates are from harmonic transition-state theory with quantum modes and no thermal expansion, times Skodje and Truhlar's tunnelling factor for a parabolic barrier. A prefactor is one saddle's rate divided by exp(−barrier/kT), so it includes the zero-point energy, which the barrier leaves out. Every method's rate has r²SCAN's prefactor, in which any other mode within 15 cm⁻¹ of zero counts as 15. The modes are the whole cell's, at the lower cutoff. Structures and charges are r²SCAN's. In, Ga and Zn count as bonded to O within 2.65, 2.35 and 2.5 Å, and to H within 2.45, 2.2 and 2.25. A bond to O is broken or made if it passes that by 0.15 Å on both sides. Coordinates are in Å from the O, the vacant site, the H or the middle of two H.", "film's_making": "The film is modelled by 8 cubic, periodic and stoichiometric cells of 180 atoms, with no surface and no hydrogen of their own. A learned potential cooled each from a melt, at 10 K/ps from 1,900 to 700 K, at no pressure. r²SCAN relaxed the cells to zero pressure, though a cube keeps a shear stress of about 1 GPa, and aged them: it put a vacancy (neutral, and +2) or a proton at each O, or a hydride beside each metal atom, relaxed, undid that and relaxed again, and kept any form that was over 0.04 eV lower with no O–O or metal–metal bond. A wider search can still find lower ones. A sputtered or ALD film isn't made so, and its structure may differ.", "known_errors": "At 34 sites r²SCAN's search was repeated with twice the effort and another seed. Of their 50 lowest barriers, 37 stayed within 0.05 eV. The rest moved by a median of 24%, and three several-fold, mostly as the defect began in another form. At the full cutoff and with opposite finite differences, 12 hops' r²SCAN prefactors moved by 0.08 of a decade (root mean square; 20%), but the harmonic approximation itself wasn't tested. Converged again in cells eight times as large, in r²SCAN at the lower cutoff, 61 barriers moved by 0.10 eV (root mean square; 12% of their mean), and most where the defect rearranges the film widely. Nine more had saddles whose filled level lay over r²SCAN's conduction edge or within 0.3 eV of it, and at least four of those ionised. Even with their electrons kept at the defect, the nine fell by 25% on average (17% in HSE06 at those structures), and two by over 75%. At the same structures, 31 r²SCAN barriers differed in VASP by 0.05 eV (root mean square; 6%). Against the RPA at the same structures, 36 barriers of defects with H were on average 12% lower in r²SCAN, and 7 to 8% in HSE06 and DD-PBE0, while HISS's scattered by 12%. For 24 of bare vacancies, the root mean square difference was 5% in HSE06 and DD-PBE0, 10% in r²SCAN and 14% in HISS. ", "lab_check": "We found no measured barrier or rate that is known to be this defect's, so these values are unchecked. Models of films' anneals and transistors' drift that were built on like calculations have missed their tests against measurements.", "cell": {"atoms": "In24 Ga48 O108", "side_Å": 13.1, "film's_density_g/cm³": 5.82}, "site": "cell 4, site 100 (In2Ga), an O that was chosen at random, apart from its cell's others", "charges": [{"charge": "+2", "start": {"vacant_O_site_in_the_perfect_film,_which_isn't_the_chosen_one": {"its_metals_(and_how_many_O_each_has)": "Ga at 1.79 Å (4 O), Ga at 1.87 Å (4 O), Ga at 2.08 Å (5 O)", "Bader_charge_e": -1.35, "electron's_potential_energy_over_the_mean_at_O_eV": 0.55}}, "search": "38 relaxations at neighbouring places, 114 NEBs and 105 saddles, after pooling with another search in this cell", "hops": [{"hop": "the vacancy moves", "saddles_on_the_way": 4, "at_the_highest": "a rearrangement on the way", "film's_change": {"furthest_move": "O by 1.74 Å", "move_over_0.5_Å": "14 O, 4 Ga and 1 In", "bonds_broken": "1 In–O and 4 Ga–O", "bonds_made": "1 In–O and 8 Ga–O"}, "saddle": {"its_unstable_mode_moves_most": "O", "moving_O's_metals": "Ga at 1.76 Å (4 O), Ga at 1.90 Å (6 O)", "atoms_within_3.5_Å_of_the_moving_O_xyz": "O 0.00 0.00 0.00; Ga 1.03 -0.84 -1.16; Ga -0.99 1.10 1.19; Ga 2.16 1.57 0.08; O -2.65 0.05 0.88; O -0.37 0.17 2.78; O 2.64 0.09 -1.01; O 0.88 2.47 1.19; O 1.92 -1.57 1.48; O -1.45 2.51 -0.01; O 0.22 -0.20 -2.89; Ga -2.23 -1.70 1.04; O 1.01 2.50 -1.33; O -1.06 -2.85 0.12; Ga 0.12 1.71 -2.65; O -2.52 -1.32 -1.85; In 0.33 -1.71 3.04", "imaginary_wavenumber_cm⁻¹": 106}, "end": {"metals_about_the_emptied_site": "Ga3"}, "end_over_the_start_eV": {"r²SCAN": 0.22, "HSE06": 0.2, "DD-PBE0": 0.21, "HISS": 0.31}, "barrier's_range_across_methods": {"eV": 0.08, "percent_of_their_mean": 19}, "zero-point_change_eV": -0.01, "other_saddles_that_slow_it": [{"over_r²SCAN's_highest_eV": {"r²SCAN": -0.03, "HSE06": 0.01, "DD-PBE0": 0.03, "HISS": 0.11}, "imaginary_wavenumber_cm⁻¹": 109, "zero-point_change_eV": -0.03, "prefactor_THz": {"100 °C": 7.3, "250 °C": 6.7, "400 °C": 6.4}}], "rates": {"100 °C": {"prefactor_THz": 3.0, "log10_of_the_rate_per_second": {"r²SCAN": 6.0, "HSE06": 6.9, "DD-PBE0": 6.8, "HISS": 5.9, "HSE06, relaxed": 6.7}, "range_in_decades": 1.0}, "250 °C": {"prefactor_THz": 3.1, "log10_of_the_rate_per_second": {"r²SCAN": 7.8, "HSE06": 8.4, "DD-PBE0": 8.4, "HISS": 7.8, "HSE06, relaxed": 8.3}, "range_in_decades": 0.6}, "400 °C": {"prefactor_THz": 3.1, "log10_of_the_rate_per_second": {"r²SCAN": 8.8, "HSE06": 9.3, "DD-PBE0": 9.3, "HISS": 8.8, "HSE06, relaxed": 9.2}, "range_in_decades": 0.5}}, "notes": ["At the end, relaxing in HSE06 led to another structure, with a move of 0.6 Å, so that has no value.", "Its rates count the other saddle given too, while the barrier and the prefactor beside them are those of r²SCAN's highest alone. A height over it is from single points at both saddles, as the search left them, with spin tested only at a narrow gap. Relaxed HSE06 takes HSE06's."]}, {"hop": "the vacancy moves", "saddles_on_the_way": 3, "film's_change": {"furthest_move": "O by 1.65 Å", "move_over_0.5_Å": "10 O and 3 Ga", "bonds_broken": "1 In–O and 4 Ga–O", "bonds_made": "7 Ga–O"}, "saddle": {"its_unstable_mode_moves_most": "O", "moving_O's_metals": "Ga at 1.80 Å (4 O), Ga at 1.82 Å (4 O)", "imaginary_wavenumber_cm⁻¹": 122}, "end": {"metals_about_the_emptied_site": "Ga3"}, "end_over_the_start_eV": {"r²SCAN": 0.52, "HSE06": 0.43, "DD-PBE0": 0.42, "HISS": 0.39, "HSE06, relaxed": 0.43}, "barrier's_range_across_methods": {"eV": 0.12, "percent_of_their_mean": 12}, "zero-point_change_eV": -0.05, "rates": {"100 °C": {"prefactor_THz": 250.0, "log10_of_the_rate_per_second": {"r²SCAN": 0.9, "HSE06": 1.0, "DD-PBE0": 0.6, "HISS": -0.6, "HSE06, relaxed": 0.9}, "range_in_decades": 1.6}, "250 °C": {"prefactor_THz": 220.0, "log10_of_the_rate_per_second": {"r²SCAN": 4.7, "HSE06": 4.8, "DD-PBE0": 4.5, "HISS": 3.6, "HSE06, relaxed": 4.7}, "range_in_decades": 1.2}, "400 °C": {"prefactor_THz": 210.0, "log10_of_the_rate_per_second": {"r²SCAN": 6.8, "HSE06": 6.9, "DD-PBE0": 6.7, "HISS": 6.0, "HSE06, relaxed": 6.9}, "range_in_decades": 0.9}}}, {"hop": "the vacancy moves", "saddles_on_the_way": 5, "at_the_highest": "a rearrangement on the way", "film's_change": {"furthest_move": "O by 2.02 Å", "move_over_0.5_Å": "4 O and 5 Ga", "bonds_broken": "6 Ga–O", "bonds_made": "6 Ga–O"}, "saddle": {"its_unstable_mode_moves_most": "O", "moving_O's_metals": "Ga at 1.89 Å (5 O), In at 2.03 Å (6 O), Ga at 2.14 Å (5 O)", "atoms_within_3.5_Å_of_the_moving_O_xyz": "O 0.00 0.00 0.00; Ga -0.27 1.52 -1.10; In 1.03 -1.54 0.83; Ga -1.39 -1.22 -1.07; O -1.96 0.46 -1.55; Ga -0.07 1.79 1.86; O -0.74 2.57 0.41; O -1.29 -2.50 0.23; O 1.56 2.24 -1.01; O 2.61 -1.45 -0.70; O -0.26 -1.80 2.58; O -0.28 -2.37 -2.11; O -2.87 -0.41 1.34; O 2.66 -0.80 1.90; O 1.75 2.18 2.00", "imaginary_wavenumber_cm⁻¹": 149}, "end": {"metals_about_the_emptied_site": "InGa2"}, "end_over_the_start_eV": {"r²SCAN": 0.83, "HSE06": 0.83, "DD-PBE0": 0.84, "HISS": 0.91}, "barrier's_range_across_methods": {"eV": 0.1, "percent_of_their_mean": 7}, "zero-point_change_eV": -0.01, "rates": {"100 °C": {"prefactor_THz": 38.0, "log10_of_the_rate_per_second": {"r²SCAN": -6.9, "HSE06": -5.6, "DD-PBE0": -5.5, "HISS": -5.7, "HSE06, relaxed": -5.7}, "range_in_decades": 1.4}, "250 °C": {"prefactor_THz": 41.0, "log10_of_the_rate_per_second": {"r²SCAN": -1.0, "HSE06": 0.0, "DD-PBE0": 0.0, "HISS": -0.1, "HSE06, relaxed": -0.1}, "range_in_decades": 1.0}, "400 °C": {"prefactor_THz": 42.0, "log10_of_the_rate_per_second": {"r²SCAN": 2.3, "HSE06": 3.0, "DD-PBE0": 3.0, "HISS": 2.9, "HSE06, relaxed": 3.0}, "range_in_decades": 0.8}}, "notes": ["At the end, relaxing in HSE06 led to another structure, with a move of 0.6 Å, so that has no value."]}], "notes": ["The search ended while the defect was still finding lower forms, so few of this one's hops were tried."]}, {"charge": "0", "start": {"vacant_O_site_in_the_perfect_film": {"its_metals_(and_how_many_O_each_has)": "Ga at 1.83 Å (4 O), In at 2.10 Å (5 O), In at 2.26 Å (5 O)", "Bader_charge_e": -1.29, "electron's_potential_energy_over_the_mean_at_O_eV": -0.1}, "trapped_electrons": {"of_the_highest_filled_level": "In with 3 O has 19% (and gains 0.63 e), Ga with 3 O has 17% (and gains 0.58 e)", "closest_of_those_metals": "In–Ga at 2.74 Å, against 3.29 in the perfect film"}}, "search": "13 relaxations at neighbouring places, 15 NEBs and 14 saddles", "ionising": "It can give electrons to the conduction band. In r²SCAN the lowest such way found has its top 0.98 eV over the start. That is only an upper bound, and has no rate, since the band lies well over its true edge at this k-point.", "hops": [{"hop": "the vacancy moves", "saddles_on_the_way": 1, "film's_change": {"furthest_move": "O by 2.54 Å", "move_over_0.5_Å": "8 O, 3 Ga and 2 In", "bonds_broken": "2 In–O and 4 Ga–O", "bonds_made": "1 In–O and 4 Ga–O"}, "saddle": {"its_unstable_mode_moves_most": "O", "moving_O's_metals": "Ga at 1.76 Å (3 O), In at 2.02 Å (4 O)", "imaginary_wavenumber_cm⁻¹": 67}, "end": {"trapped_electrons": {"of_the_highest_filled_level": "In with 4 O has 24% (and gains 0.70 e), In with 4 O has 16% (and gains 0.45 e)", "closest_of_those_metals": "In–In at 2.87 Å, against 3.68 in the perfect film"}, "metals_about_the_emptied_site": "In2Ga"}, "end_over_the_start_eV": {"r²SCAN": -0.27, "HSE06": -0.27, "DD-PBE0": -0.25, "HISS": -0.14, "HSE06, relaxed": -0.29}, "barrier's_range_across_methods": {"eV": 0.07, "percent_of_their_mean": 8}, "zero-point_change_eV": -0.01, "rates": {"100 °C": {"prefactor_THz": 2.4, "log10_of_the_rate_per_second": {"r²SCAN": 0.2, "HSE06": 0.2, "DD-PBE0": -0.1, "HISS": -0.8, "HSE06, relaxed": 0.1}, "range_in_decades": 0.9}, "250 °C": {"prefactor_THz": 2.5, "log10_of_the_rate_per_second": {"r²SCAN": 3.7, "HSE06": 3.7, "DD-PBE0": 3.5, "HISS": 3.0, "HSE06, relaxed": 3.7}, "range_in_decades": 0.7}, "400 °C": {"prefactor_THz": 2.6, "log10_of_the_rate_per_second": {"r²SCAN": 5.6, "HSE06": 5.6, "DD-PBE0": 5.5, "HISS": 5.1, "HSE06, relaxed": 5.6}, "range_in_decades": 0.5}}}]}], "note_on_the_runs": "A run of rough relaxations has up to four, with the time of all and the steps of the longest.", "run_times": ["rough r²SCAN relaxations of a search, in our DFT code, 7 runs (179 atoms): 115 to 487 s each on 8 vCPUs (AMD EPYC).", "rough r²SCAN bands, with their saddles and descents, in our DFT code, 129 runs (179 atoms): 106 to 2,748 s each on 8 vCPUs (AMD EPYC, Intel Xeon).", "r²SCAN saddle search and single point, in our DFT code, 8 runs (179 atoms): 201 to 866 s each on 8 vCPUs (AMD EPYC, AMD EPYC 9755, Intel Xeon).", "rough r²SCAN relaxations of a search, in our DFT code, 10 runs (179 atoms): 308 to 2,830 s each on 4 vCPUs (AMD EPYC, Intel Xeon).", "a rough r²SCAN saddle and its descents, in our DFT code, 3 runs (179 atoms): 331 to 734 s each on 4 vCPUs (AMD EPYC, AMD EPYC 9755, Intel Xeon).", "single points in HSE06, DD-PBE0, HISS, with the search for lower states, in our DFT code, 8 runs (179 atoms): 39 to 58 s each on one H100.", "HSE06 saddle search and single point, in our DFT code, 4 runs (179 atoms): 28 to 37 s each on one H100.", "r²SCAN relaxation and single point, in our DFT code, 4 runs (179 atoms): 171 to 685 s each on 8 vCPUs (AMD EPYC, Intel Xeon).", "HSE06 relaxation and single point, in our DFT code, 4 runs (179 atoms): 23 to 28 s each on one H100.", "the whole cell's rough r²SCAN force constants, by finite differences, in our DFT code, 8 runs (179 atoms): 181 to 238 s each on one H100.", "single points in r²SCAN, HSE06, DD-PBE0, HISS, with the search for lower states, in our DFT code, 3 runs (179 atoms): 40 to 56 s each on one H100."]}